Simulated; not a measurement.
{"material": "amorphous Al₅₁Si₄₄La₅ oxynitride with 15% N", "family": "silicate, aluminate and oxynitride glasses", "design": {"Al": 51, "Mg": 0, "Sr": 0, "La": 5, "Y": 0, "Sc": 0, "Ta": 0, "Ti": 0, "nitrogen": 15}, "nominal_atomic_percent": {"Al": 19.61, "Si": 16.92, "La": 1.92, "O": 52.31, "N": 9.23}, "method": "One small cell of this glass, which a learned potential quenched from the melt. r²SCAN in the DFT code relaxed the atoms without spin, in a cell whose volume the potential had set, and HSE06 was run on the result. A gap lies between a cell's highest filled and lowest empty levels at Γ, so tail and defect states count. The formation energy is from the elements' crystals and O₂ and N₂ molecules, with no correction. The quench is many orders of magnitude faster than any real melt's, and the glass has no hydrogen or pores, so a deposited film may be denser or lighter. This composition may crystallise, unmix or lose nitrogen when it is really melted.", "check_against_measurements": "None of these values has been checked against measurements.", "atoms_in_the_cell": {"Al": 15, "La": 2, "N": 7, "O": 41, "Si": 13}, "shows_crystalline_order": false, "formation_energy_ev_per_atom": -2.771, "r2scan_gap_ev": 2.826, "hse06_gap_ev": 4.396, "relaxation": {"converged": true, "steps": 6, "energy_change_ev": -0.083, "largest_force_left_ev_per_angstrom": 0.066}, "structure_from_the_learned_potential": {"cubic_cell_side_angstrom": 9.955, "positions_angstrom": {"Al": [[6.165, 8.324, 4.112], [9.251, 6.03, 8.819], [7.39, 0.192, 6.666], [3.012, 7.399, 4.169], [5.58, 3.215, 2.775], [3.964, 0.756, 6.993], [5.116, 0.425, 1.413], [2.354, 0.372, 4.818], [8.321, 9.289, 2.387], [3.073, 5.15, 2.143], [2.704, 2.437, 1.606], [5.517, 5.671, 4.39], [1.223, 3.423, 4.228], [9.437, 8.893, 8.025], [9.16, 6.968, 3.189]], "La": [[1.95, 8.402, 1.268], [7.403, 3.563, 6.171]], "N": [[2.911, 4.838, 7.961], [3.959, 9.276, 0.566], [4.041, 2.245, 8.062], [3.164, 7.576, 8.472], [1.118, 1.607, 4.613], [9.221, 3.32, 4.122], [5.623, 9.8, 3.051]], "O": [[9.81, 8.295, 2.224], [0.408, 0.055, 9.04], [8.539, 1.368, 5.876], [8.506, 5.837, 7.163], [8.648, 7.665, 9.193], [1.452, 1.341, 1.052], [4.751, 7.23, 4.01], [7.622, 7.896, 3.243], [3.225, 6.077, 0.638], [6.227, 9.674, 5.408], [6.753, 6.824, 5.381], [6.074, 2.336, 4.268], [2.562, 9.562, 6.504], [6.347, 1.644, 7.186], [6.679, 3.368, 8.971], [0.73, 7.9, 7.309], [2.472, 8.985, 3.754], [9.442, 6.69, 4.871], [2.782, 6.869, 5.934], [7.306, 3.422, 1.777], [9.018, 2.211, 0.029], [9.012, 5.442, 2.4], [4.677, 4.737, 2.895], [4.672, 4.94, 5.769], [3.083, 3.529, 0.308], [0.959, 6.179, 9.353], [8.567, 4.796, 9.764], [5.882, 1.284, 0.068], [2.102, 3.692, 2.697], [5.961, 7.806, 9.268], [7.775, 9.782, 8.379], [8.397, 8.543, 6.481], [7.413, 9.355, 0.941], [4.015, 1.057, 5.185], [1.331, 2.545, 8.605], [2.236, 6.44, 2.989], [8.706, 0.73, 3.296], [2.057, 4.37, 5.408], [4.362, 2.031, 2.13], [4.828, 9.5, 7.827], [6.945, 4.647, 3.961]], "Si": [[8.259, 4.205, 3.05], [9.39, 1.594, 4.455], [7.908, 3.407, 0.137], [7.33, 8.638, 9.487], [8.295, 6.976, 5.965], [5.468, 0.821, 4.367], [2.559, 6.072, 9.114], [2.833, 3.253, 8.683], [5.66, 2.059, 8.654], [0.538, 1.546, 9.65], [3.14, 5.132, 6.285], [4.477, 8.561, 9.104], [2.289, 8.036, 7.091]]}}, "structure_relaxed_by_dft": {"cubic_cell_side_angstrom": 9.955, "positions_angstrom": {"Al": [[6.158, 8.329, 4.111], [9.269, 6.034, 8.815], [7.377, 0.19, 6.674], [3.012, 7.406, 4.152], [5.568, 3.223, 2.781], [3.976, 0.743, 6.99], [5.087, 0.416, 1.41], [2.341, 0.351, 4.832], [8.334, 9.289, 2.407], [3.069, 5.148, 2.144], [2.69, 2.435, 1.594], [5.523, 5.682, 4.39], [1.23, 3.409, 4.227], [9.44, 8.894, 8.01], [9.154, 6.979, 3.188]], "La": [[1.922, 8.38, 1.202], [7.406, 3.554, 6.173]], "N": [[2.913, 4.839, 7.958], [3.938, 9.288, 0.542], [4.04, 2.231, 8.065], [3.155, 7.588, 8.493], [1.112, 1.599, 4.617], [9.219, 3.324, 4.123], [5.588, 9.784, 3.046]], "O": [[9.82, 8.308, 2.252], [0.422, 0.067, 9.0], [8.543, 1.392, 5.904], [8.525, 5.836, 7.163], [8.675, 7.678, 9.198], [1.43, 1.352, 1.038], [4.751, 7.228, 4.005], [7.611, 7.903, 3.249], [3.236, 6.069, 0.639], [6.238, 9.696, 5.396], [6.754, 6.82, 5.393], [6.062, 2.325, 4.264], [2.553, 9.562, 6.529], [6.36, 1.652, 7.209], [6.661, 3.385, 8.981], [0.731, 7.886, 7.303], [2.466, 8.985, 3.761], [9.428, 6.665, 4.863], [2.782, 6.867, 5.931], [7.318, 3.43, 1.78], [9.002, 2.203, 0.006], [8.996, 5.448, 2.402], [4.672, 4.743, 2.902], [4.678, 4.943, 5.77], [3.099, 3.518, 0.299], [0.977, 6.162, 9.364], [8.594, 4.777, 9.749], [5.868, 1.296, 0.078], [2.089, 3.693, 2.682], [5.978, 7.824, 9.286], [7.782, 9.78, 8.381], [8.409, 8.549, 6.464], [7.451, 9.358, 0.948], [4.008, 1.05, 5.193], [1.334, 2.553, 8.594], [2.24, 6.435, 2.986], [8.678, 0.723, 3.333], [2.075, 4.353, 5.408], [4.346, 2.031, 2.139], [4.862, 9.493, 7.812], [6.935, 4.636, 3.965]], "Si": [[8.252, 4.222, 3.057], [9.381, 1.599, 4.462], [7.904, 3.407, 0.13], [7.352, 8.646, 9.503], [8.3, 6.971, 5.962], [5.455, 0.811, 4.354], [2.578, 6.069, 9.123], [2.837, 3.249, 8.681], [5.658, 2.071, 8.668], [0.533, 1.551, 9.632], [3.144, 5.137, 6.28], [4.492, 8.571, 9.101], [2.288, 8.03, 7.102]]}}, "run_times": ["a learned potential's quench at 7 K/ps in LAMMPS, 4 melts to a run, 4 runs (398 to 403 atoms): 4,702 to 5,490 s each on 4 vCPUs (AMD EPYC).", "a learned potential's quench of 6 small cells in LAMMPS (78 atoms): 332 s on 4 vCPUs (AMD EPYC).", "r²SCAN relaxation, 6 runs (78 to 83 atoms): 24 to 52 s each on 16 vCPUs (AMD EPYC).", "r²SCAN single point, 6 runs (78 to 83 atoms): 6 to 16 s each on 16 vCPUs (AMD EPYC, Intel Xeon).", "HSE06 single point, 6 runs (78 to 83 atoms): 12 to 20 s each on 16 vCPUs (AMD EPYC)."]}